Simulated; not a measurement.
{"property": "the binding of an adsorbed atom to a step, and its effect on the step's energy", "crystal": "TiN, in the rock salt structure", "terrace": "(100)", "step": "the step along [010]", "guest": "H", "series": ["Adsorbed atoms at the step along [010] on TiN(100), by the guest", "H adsorbed at steps, by the surface and its step"], "method": "Plane-wave PAW DFT in VASP 6.6.1, in r²SCAN+rVV10, PBEsol and RPBE, with the datasets H, N and Ti_pv (made for PBE), a cutoff of 500 eV and 0.3 eV of first-order Methfessel–Paxton smearing, from which the energies are extrapolated to none. In rVV10, b is 11.95. PBEsol relaxed the atoms, keeping their symmetry, until no force passed 0.019 eV/Å, with rough real-space projectors and 12 k-points in the whole zone. Each method's energy is a single point on that structure, stretched to the method's own bulk lattice, on 20 k-points in PBEsol and as dense a mesh in the others. The runs have no spin. There is no spin–orbit, zero-point or thermal term. No reconstruction was tried, though some real faces and edges have one. The slab is a (501) vicinal face of 100 atoms, about 5 layers thick with its lowest 48 atoms held, whose terraces are 10.5 Å wide. It has one guest in each 8.4 Å along the steps. All sites share that cell and k-mesh, and the single points have a dipole correction.", "definitions": "The guest was relaxed from 5 hollow, bridge and top sites in the terrace's middle, and from 14 at the step: the hollows beside its edge or its foot, which is the lower terrace's first bare row, and the edge's bridges and tops, with the bridges between edge and foot. Hollows include the threefold ones beside each N atom. Of those starts, 9 were stopped after at most 15 steps, while still moving and over 0.5 eV above the lowest at the same place. Starts that ended alike are listed once, and one that slid to a repeat of a terrace's site nearer to a step is left out, though it can lie lower. Up to three sites at each place, within 0.15 eV of its lowest, then had each method's single point. No vibrations were calculated, so some sites may be saddles. Sites under the surface, at kinks or in place of a host's atom weren't tried, and may lie lower. The binding is the lowest energy in the terrace's middle less the lowest at the step, so a positive one means that the guest gathers at steps. The ratio of occupancies is the Boltzmann factor of that alone, for dilute guests in equilibrium. The change in the step's energy is for moving one guest from the terraces to each 8.4 Å of step. Distances are PBEsol's, with the edge and the terrace's plane taken at the unrelaxed sites, and neighbours' coordinates are along the step, across it towards the lower terrace, and up from the terrace. A change in the work function is from the clean slab's, is converged only to about 0.04 eV, and is left out where a run's density hadn't settled enough for that.", "known_errors": "This method missed our check against 30 observations of whether a guest gathers at steps, which asked it to beat always guessing steps. The sign of r²SCAN+rVV10's binding was right in 27 of the 29 that it was run on, and PBEsol's and RPBE's in 28 of 30, exactly as many as by that guess. Every wrong sign was that of a binding within about 0.06 eV of zero, and r²SCAN+rVV10's for Fe in Pt compared unlike magnetic states. The test is weak: only two of the observed guests stay on terraces, several were seen as rows and not as single atoms, and it doesn't test the binding's size. Those counts are for our usual k-mesh. On a denser one, r²SCAN+rVV10's binding of S on Cu(100) goes from just under zero to 0.02 eV, which makes that sign wrong too. The cell's size is the largest numerical error that we found. In PBEsol tests of guests on Cu, Mo and Ru, terraces about 1.5 times as wide moved the binding by 0.01 to 0.12 eV, which is 5 to 40% of those over 0.1 eV. From five to seven layers, that of Cu in Mo ranged from 0.30 to 0.35 eV. From five to eight, that of In in Cu fell from 0.13 to 0.09 eV, though on a denser k-mesh only from 0.11 to 0.10. Denser meshes moved four guests' bindings by at most 0.02 eV (17%), but that of S on a thinner slab of Cu(100) from 0.03 to 0.06 eV. For 40 guests on Cu and Ag that we chose for their sensitivity to the mesh, one 1.4 times as dense each way as our usual one moved the bindings by a median of 0.03 eV and by at most 0.05 eV, and those over 0.1 eV by 4 to 30%. On Al, a mesh 1.7 times as dense each way as our usual one moved them by up to 0.05 eV, which took that of Ag from 0.25 to 0.20 eV (20%). Relaxing in each method moved those of In and O on Cu, which have no spin, by under 0.01 eV (5%). In r²SCAN+rVV10 it lowered that of Mo in Cu, whose moment differs between methods, by 0.03 eV (19%). Randomly moved starts found no lower site in four cases.", "binding_to_the_step_eV": {"r²SCAN+rVV10": 0.95, "PBEsol": 0.98, "RPBE": 0.86}, "agreement": "The methods agree on its sign, and their range is 12% of their mean.", "lowest_at_the_step": {"r²SCAN+rVV10": "site 5", "PBEsol": "site 5", "RPBE": "site 5"}, "check_of_the_k_mesh": "On the relaxations' mesh, which is about 1.5 times as coarse each way, PBEsol's binding changes by +0 meV (0%), and its energies relative to the terrace by up to 1 meV. The values' own mesh usually errs by much less.", "log10_of_the_ratio_of_the_best_step_site's_occupancy_to_the_best_terrace_site's": {"25 °C": {"r²SCAN+rVV10": 16.1, "PBEsol": 16.5, "RPBE": 14.6}, "200 °C": {"r²SCAN+rVV10": 10.1, "PBEsol": 10.4, "RPBE": 9.2}, "400 °C": {"r²SCAN+rVV10": 7.1, "PBEsol": 7.3, "RPBE": 6.5}}, "change_in_the_step's_energy_at_this_coverage_meV_per_ang": {"r²SCAN+rVV10": -112, "PBEsol": -116, "RPBE": -101}, "clean_step_energy_from_thicker_slabs_meV_per_ang": {"r²SCAN+rVV10": 243, "PBEsol": 236, "RPBE": 182}, "sites": [{"site": 1, "place": "on the terrace", "nearest_atoms": "1 Ti of the terrace at 1.77 Å", "above_the_terrace's_plane_ang": 1.85, "energy_relative_to_the_lowest_on_the_terrace_eV": {"r²SCAN+rVV10": 0.0, "PBEsol": 0.0, "RPBE": 0.0}, "change_in_the_work_function_eV": {"PBEsol": 0.51}, "neighbours_from_the_guest_ang": ["Ti 0.02 -0.01 -1.77", "N 0.02 2.06 -1.83", "N 0.02 -2.08 -1.81", "N -2.10 -0.02 -1.82", "N 2.14 -0.02 -1.81"]}, {"site": 2, "place": "on the terrace", "nearest_atoms": "1 Ti of the terrace at 1.77 Å", "above_the_terrace's_plane_ang": 1.82, "energy_relative_to_the_lowest_on_the_terrace_eV": {"r²SCAN+rVV10": 0.05, "PBEsol": 0.03, "RPBE": 0.04}, "change_in_the_work_function_eV": {"PBEsol": 0.62}}, {"site": 3, "place": "on the terrace", "nearest_atoms": "1 N of the terrace at 1.04 Å", "above_the_terrace's_plane_ang": 1.55, "energy_above_this_place's_lowest_in_the_relaxations_eV": {"PBEsol": 0.22}}, {"site": 4, "place": "on the terrace", "nearest_atoms": "1 N of the terrace at 1.04 Å", "above_the_terrace's_plane_ang": 1.39, "energy_above_this_place's_lowest_in_the_relaxations_eV": {"PBEsol": 0.24}}, {"site": 5, "place": "at the step", "nearest_atoms": "1 Ti of the foot at 1.93 Å and 1 Ti of the edge at 1.94 Å", "beyond_the_edge_ang": 1.78, "above_the_edge_ang": -0.19, "energy_relative_to_the_lowest_on_the_terrace_eV": {"r²SCAN+rVV10": -0.95, "PBEsol": -0.98, "RPBE": -0.86}, "change_in_the_work_function_eV": {"PBEsol": 0.29}, "neighbours_from_the_guest_ang": ["Ti -0.01 0.40 -1.89", "Ti -0.01 -1.94 0.08", "N -0.01 -1.76 -1.87", "N 2.11 0.37 -1.89", "N -2.12 0.37 -1.89", "N 2.13 -1.96 0.24", "N -2.15 -1.96 0.24", "N -0.01 2.44 -1.86", "Ti 2.13 -1.65 -1.82", "Ti -2.14 -1.65 -1.82"]}], "clean_slab_in_PBEsol": {"work_function_eV": 2.97}, "bulk_lattices_ang": {"r²SCAN+rVV10": {"a": 4.235}, "PBEsol": {"a": 4.211}, "RPBE": {"a": 4.28}}, "doubts": ["Some of these results are doubtful; see the notes after them."], "notes_on_the_results": {"doubts": ["The single points leave forces of up to 0.56 eV/Å in r²SCAN+rVV10, so relaxing further in that method would change the energy more than usual."]}, "run_times": ["r²SCAN+rVV10 fit of a bulk lattice, in VASP (2 atoms): 189 s on 16 vCPUs (AMD EPYC).", "PBEsol fit of a bulk lattice, in VASP (2 atoms): 48 s on 16 vCPUs (AMD EPYC).", "RPBE fit of a bulk lattice, in VASP (2 atoms): 60 s on 16 vCPUs (AMD EPYC).", "PBEsol relaxation of a slab, in VASP, 11 runs (50 to 101 atoms): 1,360 to 6,544 s each on 32 vCPUs (AMD EPYC, Intel Xeon).", "PBEsol relaxation of a slab, in VASP, which ended unfinished, 18 runs (101 atoms): 2,603 to 7,270 s each on 32 vCPUs (AMD EPYC, Intel Xeon).", "PBEsol single point of a slab, in VASP, 4 runs (100 to 101 atoms): 1,120 to 2,580 s each on 32 vCPUs (AMD EPYC, Intel Xeon).", "r²SCAN+rVV10 single point of a slab, in VASP, 3 runs (101 atoms): 1,774 to 3,406 s each on 32 vCPUs (AMD EPYC).", "RPBE single point of a slab, in VASP, 3 runs (101 atoms): 1,185 to 3,141 s each on 32 vCPUs (AMD EPYC)."]}